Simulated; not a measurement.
{"series": "Adsorption of the compounds MF3 on fluorinated anatase TiO₂(101), with 5.2 terminal F and 5.2 bridging F per nm²", "what_changes": "the central atom M", "about": "These values are gathered from the members' own records, and the series may have further members that aren't given here. A pair of members is compared in the methods that have both. The methods disagree on it if two put it in opposite orders, each by more than any stated margin, and it's otherwise too close to tell if one is within that margin. Signs are counted likewise. A percentage is null where the mean size is within the margin. Agreement between methods doesn't show that they're right.", "quantities": [{"quantity": "adsorption energy, in eV", "methods_and_checks": ["Plane-wave PAW DFT, with one adsorbate in a periodic slab's cell. A learned potential proposed the poses, r²SCAN+rVV10 relaxed the best, and the other functionals took its lowest structure, which they relaxed again on metals and left as it was elsewhere, so another form may be lower in them. Each value is for the lowest structure found in which the adsorbate stays whole, counted from the clean slab and the free adsorbate, and is negative for binding. A member that reacted in every start, or in effect in its lowest structure, is missing. Reactions weren't searched for and no barrier was calculated, so a member with no remark on a lower product may be only metastable too. Members can also differ in their cell, as each one's coverage shows, and unlike surfaces in their slab's thickness and in how fully they're ended."], "members": [{"member": "BF3", "note": "0.9 per nm²; no bond to the surface; its class is unchecked against measurements", "r²SCAN+rVV10": -0.3, "rev-vdW-DF2": -0.18, "RPBE-D3": -0.15, "HSE06-D3": -0.24, "ωB97M-V": -0.26}, {"member": "NF3", "note": "0.9 per nm²; no bond to the surface; its class is unchecked against measurements", "r²SCAN+rVV10": -0.24, "rev-vdW-DF2": -0.14, "RPBE-D3": -0.1, "HSE06-D3": -0.16, "ωB97M-V": -0.21}, {"member": "ClF3", "note": "0.9 per nm²; no bond to the surface; its class is unchecked against measurements", "r²SCAN+rVV10": -0.34, "rev-vdW-DF2": -0.22, "RPBE-D3": -0.18, "HSE06-D3": -0.27, "ωB97M-V": -0.3}], "agreement": {"margin": 0.05, "all methods": {"on_each_member's_sign": {"agree": 3, "disagree": 0}, "on_each_pair's_order": {"agree": 1, "disagree": 0, "too_close_to_tell": 2}}, "rev-vdW-DF2 against r²SCAN+rVV10": {"on_each_member's_sign": {"agree": 3, "disagree": 0}, "on_each_pair's_order": {"agree": 1, "disagree": 0, "too_close_to_tell": 2}, "mean_difference": 0.113, "mean_absolute_difference_as_percent_of_the_mean_size": 38.6, "mean_absolute_difference_in_changes_between_members_as_percent_of_their_mean_size": 20.0}, "RPBE-D3 against r²SCAN+rVV10": {"on_each_member's_sign": {"agree": 3, "disagree": 0}, "on_each_pair's_order": {"agree": 1, "disagree": 0, "too_close_to_tell": 2}, "mean_difference": 0.15, "mean_absolute_difference_as_percent_of_the_mean_size": 51.1, "mean_absolute_difference_in_changes_between_members_as_percent_of_their_mean_size": 20.0}, "HSE06-D3 against r²SCAN+rVV10": {"on_each_member's_sign": {"agree": 3, "disagree": 0}, "on_each_pair's_order": {"agree": 2, "disagree": 0, "too_close_to_tell": 1}, "mean_difference": 0.07, "mean_absolute_difference_as_percent_of_the_mean_size": 23.9, "mean_absolute_difference_in_changes_between_members_as_percent_of_their_mean_size": 20.0}, "ωB97M-V against r²SCAN+rVV10": {"on_each_member's_sign": {"agree": 3, "disagree": 0}, "on_each_pair's_order": {"agree": 1, "disagree": 0, "too_close_to_tell": 2}, "mean_difference": 0.0367, "mean_absolute_difference_as_percent_of_the_mean_size": 12.5, "mean_absolute_difference_in_changes_between_members_as_percent_of_their_mean_size": 10.0}}}]}